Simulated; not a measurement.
{"material": "P6₃/mmc Hf₃Al₃C₅(0001) on R3m BaTiO₃(11-20)", "family": "metals on semiconductors and insulators", "design": {"substrate": "BaTiO3 R3m", "film": "Hf3Al3C5", "fit": 1}, "method": "One abrupt interface between two stoichiometric slabs in vacuum, at 0 K, with the film strained to the substrate. Indices are on the axes of each space group's standard setting. Each crystal was relaxed beforehand in r²SCAN+rVV10 in VASP. The learned potential PET-MAD ranked its faces and endings, and with D3 chose the arrangement, and but for magnetic metals and some other magnets set the film's thinning and inner displacements and each slab's far face, which DFT holds as they are. r²SCAN+rVV10 in our DFT code (PAW, 480 eV, dipole correction) relaxed up to 6 Å on each side of the interface, and the same atoms of each slab alone, for up to three pairs of endings. The values are those of the pair with the highest work of separation less the cost of its two cuts, which is the potential's less what the bare slabs gain in DFT. Band edges are those of the unstrained bulk crystals in HSE06, plus any spin–orbit shift from r²SCAN in VASP, lined up by the atoms' potentials in each slab's middle, and followed to the interface along any field there.", "check_against_measurements": {"summary": "The barriers were compared with published measurements on 249 pairs, whatever face was measured and with a pair's two barriers related by its measured gap, and were 0.45 eV off for electrons and 0.53 for holes (root mean square), with the largest misses on wide gaps. Their differences between two substrates under one metal beat predicting none, though for electrons only narrowly without the gaps of over 5 eV, but those between two metals on one substrate didn't: they were 0.44 eV off against 0.38, though 70% of those measured at 0.2 eV or more had the right sign. The works were compared with those of 62 pairs, mostly from liquid drops on ceramics or glass and then raised by 28% (the median by which the solid metals' calculated surface energies exceed their liquids' measured surface tensions), and were 0.76 J/m² too high on average, most of all on nitrides, SiC and diamond, and their differences were worse than predicting none (1.04 against 0.54 J/m²). The dipole is unchecked. Where two metals' barriers were calculated to differ by 0.65 eV or more, the measured difference was typically a third of that, so a ranking of metals is the calculation's, and may not hold in real contacts. The 25 electron barriers that were calculated at 0.6 eV or less, with 1.5 eV or more for holes, were 0.5 eV too low on average. About a fifth of the library was added after this comparison: most of its magnets, ordered alloys and semimetals, every crystal of over 24 atoms, and those with Pr, Nd or a noble gas. Eleven electron barriers with those metals, seven of them Cr's, were then 0.77 eV off, or 0.43 without Cr on BN, which was 2.2 eV too low. Three more were stopped unfinished.", "properties": {"electron barrier": {"bar": "missed, with an error in a change of substrate of 0.63 eV, against a bar of 0.40 and 1.31 for predicting no change", "least_change_taken_as_resolved": "0.65 eV"}, "hole barrier": {"bar": "missed, with an error in a change of substrate of 0.80 eV, against a bar of 0.40 and 1.71 for predicting no change", "least_change_taken_as_resolved": "0.8 eV"}}, "failed": {"a barrier's change between two metals on one substrate": "an error of 0.44 eV, against a bar of 0.40 and 0.38 for predicting no change", "work of separation": "an error in a change of 1.04 J/m², against a bar of 0.45 and 0.54 for predicting no change"}}, "known_limit": "Against measurements of liquid metals on crystals with a gap, this method's works of separation did worse than predicting no change. They are those of ideal, clean faces, and can be many times the measured ones, above all on diamond, SiC and nitrides.", "warnings": ["Nothing tests how far the two crystals would react in time, or whether this interface could be grown. Other faces, endings or oxygen contents can give very different values."], "caution": "Some of these results are doubtful; see the notes after them.", "substrate": {"formula": "BaTiO3", "space_group": "R3m", "lattice_lengths_A": [5.654, 5.654, 6.944], "face": "(11-20)", "cells_in_the_ending": 1, "outer_planes_before_relaxing": "O, BaTiO at 1.4 Å, O₂ at 2.8 Å (the cut goes through a plane of O₂, and leaves it partly filled, with O)", "on_the_relaxed_bare_face": "each element's outermost atom lies at a depth of 0.0 Å for O, 1.0 Å for Ba and 1.2 Å for Ti", "hse06_gap_eV": 3.67, "r2scan_rvv10_gap_without_spin_orbit_coupling_eV": 2.6, "spin_orbit_coupling_included": true, "bare_ionisation_energy_eV": 7.01, "bare_electron_affinity_eV": 3.35}, "film": {"formula": "Hf3Al3C5", "space_group": "P6_3/mmc", "lattice_lengths_A": [3.312, 3.312, 27.327], "face": "(0001)", "cells_in_the_ending": 1, "outer_planes_before_relaxing": "Al, C at 0.7 Å, Hf at 2.2 Å", "on_the_relaxed_bare_face": "each element's outermost atom lies at a depth of 0.0 Å for Al, 0.7 Å for C and 2.3 Å for Hf", "note": "The lattice lengths are the unstrained crystal's, and the bare levels the strained film's.", "bare_work_function_eV": 3.87}, "fit": "10 cells of Hf₃Al₃C₅(0001) on 4 of BaTiO₃(11-20), with [1-100] along [1-102], in 90.7 Å² and 250 atoms; the film is strained by −1.3% and −3.4% in the plane and +1.4% along its normal", "values": {"electron_barrier_eV": 0.25, "hole_barrier_eV": 3.42, "work_of_separation_J_per_m2": 2.09, "shortest_distance_across_A": 1.75, "interface_dipole_eV": 0.27}, "standard_errors": {"electron_barrier_eV": 0.2, "hole_barrier_eV": 0.2, "interface_dipole_eV": 0.2}, "definitions": {"electron_barrier_eV": "The substrate's conduction edge less the Fermi level.", "hole_barrier_eV": "The Fermi level less the substrate's valence edge.", "work_of_separation_J_per_m2": "The energy to part the interface into two relaxed slabs, with the film still strained.", "shortest_distance_across_A": "The shortest distance between an atom of the substrate and one of the film.", "interface_dipole_eV": "How far joining raises the film's levels against the substrate's, from where a common vacuum level puts them.", "standard_errors": "Rough allowances for tied endings, a field in a slab, charge in r²SCAN's bands or a semimetal's gap on the k-mesh. They aren't statistical, and leave out the method's own error."}, "search": ["the learned potential PET-MAD, with D3's dispersion, relaxed 32 placings of 2 pairs of endings, and has a work of separation of 2.16 J/m² for this one", "BaTiO₃ ends, before relaxing and in one cell of its face, in O, BaTiO at 1.4 Å, O₂ at 2.8 Å (the cut goes through a plane of O₂, and leaves it partly filled, with O)", "Hf₃Al₃C₅ ends, before relaxing and in one cell of its face, in Al, C at 0.7 Å, Hf at 2.2 Å"], "other_endings": ["in the same DFT with Hf₃Al₃C₅ ending in AlC, Al at 2.0 Å, C at 2.7 Å, which ranks 1.16 J/m² behind: electron barrier 0.19 eV, hole barrier 3.47 eV, dipole +0.43 eV and work of separation 0.95 J/m², with a bare work function of 3.97 eV for Hf₃Al₃C₅ and Al–O nearest across (its joined cell's furthest atom, of Al, moved 0.64 Å; less sure, for charge in r²SCAN's own bands)"], "bonding": "shortest distance across 1.75 Å (Al–O, the film's atom first); contacts within 1.17 times their covalent radii and 0.7 Å of both atoms' shortest: Al–O 5.5 per nm² at 1.75–1.98 Å, Al–Ti 1.1 per nm² at 3.28 Å, Al–Ba 4.4 per nm² at 3.51–3.55 Å", "structure": {"cell_A": [[0.015, 5.664, 0.0], [-16.006, 0.0, 0.0], [0.0, 0.0, 48.0]], "symbols": "O Ba Ti O O O Ba Ti O O O Ba Ti O O O Ba Ti O O O Ba Ti O O O Ba Ti O O O Ba Ti O O O Ba Ti O O O Ba Ti O O O Ba Ti O O O Ba Ti O O O Ba Ti O O O Ba Ti O O O Ba Ti O O O Ba Ti O O O Ba Ti O O O Ba Ti O O O Ba Ti O O O Ba Ti O O O Ba Ti O O O Ba Ti O O O Ba Ti O O O Ba Ti O O O Ba Ti O O O Ba Ti O O O Ba Ti O O O Ba Ti O O O Ba Ti O O Al C Al C Hf C Hf C Hf C Al Al C Al C Hf C Hf C Hf C Al Al C Al C Hf C Hf C Hf C Al Al C Al C Hf C Hf C Hf C Al Al C Al C Hf C Hf C Hf C Al Al C Al C Hf C Hf C Hf C Al Al C Al C Hf C Hf C Hf C Al Al C Al C Hf C Hf C Hf C Al Al C Al C Hf C Hf C Hf C Al Al C Al C Hf C Hf C Hf C Al", "substrate_atoms": 140, "positions_from_the_learned_potential_A": [[-10.03, 4.23, 7.34], [-8.01, 5.64, 8.37], [-10.0, 3.03, 8.59], [-8.04, 2.67, 8.51], [-10.03, 4.16, 10.0], [-10.05, 1.24, 9.85], [-8.0, 2.82, 11.37], [-9.95, 0.08, 11.31], [-8.06, 5.61, 11.31], [-10.04, 1.34, 12.73], [-10.04, 4.17, 12.77], [-7.99, 5.66, 14.16], [-9.96, 2.89, 14.16], [-8.06, 2.77, 14.16], [-10.04, 4.17, 15.56], [-10.04, 1.34, 15.59], [-8.0, 2.83, 16.99], [-9.97, 0.05, 16.99], [-8.06, 5.6, 16.99], [-10.04, 1.34, 18.38], [-10.04, 4.17, 18.42], [-7.99, 5.66, 19.82], [-9.96, 2.89, 19.82], [-8.06, 2.77, 19.82], [-10.03, 4.18, 21.23], [-10.04, 1.35, 21.29], [-7.97, 2.78, 22.61], [-9.97, 0.02, 22.6], [-8.05, 5.6, 22.68], [-10.07, 1.23, 24.11], [-10.04, 4.11, 24.0], [-7.98, 5.55, 25.48], [-9.95, 2.85, 25.29], [-8.15, 2.59, 25.41], [-10.09, 4.08, 26.71], [-6.03, 4.23, 7.34], [-4.01, 5.64, 8.37], [-6.0, 3.03, 8.59], [-4.04, 2.67, 8.51], [-6.03, 4.16, 10.0], [-6.05, 1.24, 9.85], [-4.0, 2.82, 11.37], [-5.95, 0.08, 11.31], [-4.06, 5.61, 11.31], [-6.04, 1.34, 12.73], [-6.03, 4.17, 12.77], [-3.99, 5.66, 14.16], [-5.96, 2.89, 14.16], [-4.06, 2.77, 14.16], [-6.03, 4.17, 15.56], [-6.04, 1.34, 15.59], [-4.0, 2.83, 16.99], [-5.96, 0.05, 16.99], [-4.05, 5.6, 16.99], [-6.04, 1.34, 18.38], [-6.03, 4.17, 18.42], [-3.99, 5.66, 19.82], [-5.96, 2.89, 19.82], [-4.06, 2.77, 19.82], [-6.02, 4.19, 21.25], [-6.02, 1.34, 21.32], [-3.99, 2.79, 22.64], [-5.97, 0.0, 22.64], [-4.04, 5.6, 22.71], [-6.02, 1.27, 24.17], [-6.05, 4.14, 24.06], [-3.99, 5.59, 25.48], [-5.92, 2.83, 25.41], [-4.08, 2.76, 25.5], [-6.31, 4.01, 26.8], [-2.03, 4.23, 7.34], [-0.0, 5.64, 8.37], [-2.0, 3.03, 8.59], [-0.04, 2.67, 8.51], [-2.03, 4.16, 10.0], [-2.04, 1.24, 9.85], [0.0, 2.82, 11.37], [-1.94, 0.08, 11.31], [-0.06, 5.61, 11.31], [-2.04, 1.34, 12.73], [-2.03, 4.17, 12.77], [0.01, 5.66, 14.16], [-1.95, 2.89, 14.16], [-0.06, 2.77, 14.16], [-2.03, 4.17, 15.56], [-2.04, 1.34, 15.59], [0.0, 2.83, 16.99], [-1.96, 0.05, 16.99], [-0.05, 5.6, 16.99], [-2.04, 1.34, 18.38], [-2.03, 4.17, 18.42], [0.01, 5.66, 19.82], [-1.95, 2.89, 19.82], [-0.06, 2.77, 19.82], [-2.03, 4.18, 21.27], [-2.03, 1.34, 21.33], [-0.01, 2.79, 22.64], [-1.96, 5.66, 22.65], [-0.05, 5.58, 22.71], [-2.04, 1.3, 24.2], [-2.03, 4.18, 24.16], [-15.98, 5.57, 25.49], [-1.92, 2.8, 25.45], [-0.07, 2.75, 25.53], [-2.08, 3.95, 27.12], [-14.03, 4.23, 7.34], [-12.01, 5.64, 8.37], [-14.0, 3.03, 8.59], [-12.05, 2.67, 8.51], [-14.04, 4.16, 10.0], [-14.05, 1.24, 9.85], [-12.0, 2.82, 11.37], [-13.95, 0.08, 11.31], [-12.07, 5.61, 11.31], [-14.04, 1.34, 12.73], [-14.04, 4.17, 12.77], [-11.99, 5.66, 14.16], [-13.96, 2.89, 14.16], [-12.07, 2.77, 14.16], [-14.04, 4.17, 15.56], [-14.04, 1.34, 15.59], [-12.0, 2.83, 16.99], [-13.97, 0.05, 16.99], [-12.06, 5.6, 16.99], [-14.04, 1.34, 18.38], [-14.04, 4.17, 18.42], [-11.99, 5.66, 19.82], [-13.96, 2.89, 19.82], [-12.07, 2.77, 19.82], [-14.04, 4.18, 21.24], [-14.05, 1.34, 21.31], [-12.01, 2.78, 22.59], [-13.99, 0.01, 22.63], [-12.07, 5.59, 22.67], [-14.09, 1.23, 24.17], [-14.03, 4.1, 24.05], [-11.99, 5.53, 25.43], [-13.91, 2.83, 25.38], [-12.06, 2.57, 25.42], [-13.83, 4.09, 26.76], [-8.52, 5.12, 40.66], [-10.14, 0.42, 40.4], [-10.13, 0.42, 38.45], [-8.52, 5.14, 37.52], [-8.53, 1.36, 36.12], [-10.13, 0.41, 34.81], [-8.52, 5.13, 33.45], [-8.53, 1.35, 32.08], [-10.13, 0.4, 30.8], [-8.47, 5.13, 29.2], [-8.49, 1.37, 28.59], [-11.72, 5.12, 40.66], [-13.34, 0.42, 40.4], [-13.34, 0.42, 38.45], [-11.72, 5.14, 37.52], [-11.73, 1.36, 36.12], [-13.34, 0.41, 34.81], [-11.72, 5.13, 33.45], [-11.73, 1.35, 32.07], [-13.35, 0.41, 30.8], [-11.76, 5.13, 29.2], [-11.76, 1.37, 28.58], [-10.13, 2.29, 40.66], [-11.73, 3.25, 40.4], [-11.73, 3.25, 38.45], [-10.13, 2.31, 37.52], [-10.13, 4.2, 36.12], [-11.73, 3.25, 34.81], [-10.13, 2.3, 33.45], [-10.12, 4.19, 32.06], [-11.74, 3.24, 30.79], [-10.12, 2.29, 29.3], [-10.11, 4.17, 28.46], [-14.93, 5.12, 40.66], [-0.53, 0.42, 40.4], [-0.53, 0.42, 38.45], [-14.92, 5.14, 37.52], [-14.93, 1.36, 36.12], [-0.53, 0.41, 34.81], [-14.92, 5.13, 33.46], [-14.92, 1.36, 32.1], [-0.54, 0.4, 30.8], [-15.04, 5.12, 29.25], [-14.94, 1.37, 28.5], [-13.33, 2.29, 40.66], [-14.93, 3.25, 40.4], [-14.93, 3.25, 38.45], [-13.33, 2.31, 37.52], [-13.33, 4.2, 36.12], [-14.93, 3.25, 34.81], [-13.33, 2.3, 33.46], [-13.33, 4.19, 32.07], [-14.95, 3.22, 30.8], [-13.34, 2.3, 29.36], [-13.45, 4.17, 28.48], [-2.12, 5.12, 40.66], [-3.74, 0.42, 40.4], [-3.73, 0.42, 38.45], [-2.12, 5.14, 37.52], [-2.13, 1.36, 36.12], [-3.73, 0.41, 34.81], [-2.12, 5.13, 33.47], [-2.13, 1.34, 32.12], [-3.72, 0.4, 30.78], [-2.12, 5.15, 29.51], [-2.12, 1.31, 28.45], [-0.53, 2.29, 40.66], [-2.13, 3.25, 40.4], [-2.12, 3.25, 38.45], [-0.53, 2.31, 37.52], [-0.52, 4.2, 36.12], [-2.12, 3.25, 34.81], [-0.52, 2.3, 33.47], [-0.52, 4.18, 32.11], [-2.12, 3.21, 30.86], [-0.54, 2.29, 29.36], [-0.74, 4.12, 28.54], [-5.32, 5.12, 40.66], [-6.94, 0.42, 40.4], [-6.93, 0.42, 38.45], [-5.32, 5.14, 37.52], [-5.33, 1.36, 36.12], [-6.93, 0.41, 34.81], [-5.32, 5.13, 33.45], [-5.34, 1.35, 32.1], [-6.91, 0.4, 30.8], [-5.2, 5.1, 29.27], [-5.38, 1.33, 28.43], [-3.73, 2.29, 40.66], [-5.33, 3.25, 40.4], [-5.32, 3.25, 38.45], [-3.73, 2.31, 37.52], [-3.72, 4.2, 36.12], [-5.32, 3.25, 34.81], [-3.73, 2.3, 33.47], [-3.72, 4.18, 32.11], [-5.3, 3.21, 30.79], [-3.72, 2.28, 29.32], [-3.49, 4.11, 28.53], [-6.93, 2.29, 40.66], [-8.53, 3.25, 40.4], [-8.53, 3.25, 38.45], [-6.93, 2.31, 37.52], [-6.92, 4.2, 36.12], [-8.53, 3.25, 34.81], [-6.93, 2.3, 33.46], [-6.92, 4.18, 32.07], [-8.51, 3.23, 30.8], [-6.92, 2.29, 29.39], [-6.78, 4.14, 28.5]], "relaxed_positions_A": [[-10.03, 4.23, 7.34], [-8.01, 5.64, 8.37], [-10.0, 3.03, 8.59], [-8.04, 2.67, 8.51], [-10.03, 4.16, 10.0], [-10.05, 1.24, 9.85], [-8.0, 2.82, 11.37], [-9.95, 0.08, 11.31], [-8.06, 5.61, 11.31], [-10.04, 1.34, 12.73], [-10.04, 4.17, 12.77], [-7.99, 5.66, 14.16], [-9.96, 2.89, 14.16], [-8.06, 2.77, 14.16], [-10.04, 4.17, 15.56], [-10.04, 1.34, 15.59], [-8.0, 2.83, 16.99], [-9.97, 0.05, 16.99], [-8.06, 5.6, 16.99], [-10.04, 1.34, 18.38], [-10.04, 4.17, 18.42], [-7.99, 5.66, 19.82], [-9.96, 2.89, 19.82], [-8.06, 2.77, 19.82], [-10.03, 4.19, 21.22], [-10.04, 1.35, 21.27], [-7.98, 2.79, 22.61], [-9.99, 0.02, 22.59], [-8.05, 5.61, 22.65], [-10.06, 1.24, 24.11], [-10.03, 4.1, 23.99], [-8.0, 5.57, 25.42], [-9.95, 2.86, 25.3], [-8.14, 2.6, 25.42], [-10.06, 4.14, 26.7], [-6.03, 4.23, 7.34], [-4.01, 5.64, 8.37], [-6.0, 3.03, 8.59], [-4.04, 2.67, 8.51], [-6.03, 4.16, 10.0], [-6.05, 1.24, 9.85], [-4.0, 2.82, 11.37], [-5.95, 0.08, 11.31], [-4.06, 5.61, 11.31], [-6.04, 1.34, 12.73], [-6.03, 4.17, 12.77], [-3.99, 5.66, 14.16], [-5.96, 2.89, 14.16], [-4.06, 2.77, 14.16], [-6.03, 4.17, 15.56], [-6.04, 1.34, 15.59], [-4.0, 2.83, 16.99], [-5.96, 0.05, 16.99], [-4.05, 5.6, 16.99], [-6.04, 1.34, 18.38], [-6.03, 4.17, 18.42], [-3.99, 5.66, 19.82], [-5.96, 2.89, 19.82], [-4.06, 2.77, 19.82], [-6.01, 4.2, 21.23], [-6.03, 1.35, 21.28], [-3.98, 2.8, 22.65], [-5.97, 0.01, 22.62], [-4.04, 5.61, 22.69], [-6.02, 1.28, 24.14], [-6.06, 4.13, 24.03], [-4.0, 5.63, 25.47], [-5.93, 2.85, 25.4], [-4.09, 2.79, 25.5], [-6.3, 4.08, 26.77], [-2.03, 4.23, 7.34], [-0.0, 5.64, 8.37], [-2.0, 3.03, 8.59], [-0.04, 2.67, 8.51], [-2.03, 4.16, 10.0], [-2.04, 1.24, 9.85], [0.0, 2.82, 11.37], [-1.94, 0.08, 11.31], [-0.06, 5.61, 11.31], [-2.04, 1.34, 12.73], [-2.03, 4.17, 12.77], [0.01, 5.66, 14.16], [-1.95, 2.89, 14.16], [-0.06, 2.77, 14.16], [-2.03, 4.17, 15.56], [-2.04, 1.34, 15.59], [0.0, 2.83, 16.99], [-1.96, 0.05, 16.99], [-0.05, 5.6, 16.99], [-2.04, 1.34, 18.38], [-2.03, 4.17, 18.42], [0.01, 5.66, 19.82], [-1.95, 2.89, 19.82], [-0.06, 2.77, 19.82], [-2.02, 4.19, 21.26], [-2.03, 1.35, 21.3], [-0.01, 2.79, 22.65], [-1.97, 5.66, 22.63], [-0.04, 5.6, 22.69], [-2.03, 1.32, 24.18], [-2.04, 4.19, 24.14], [-15.97, 5.6, 25.47], [-1.92, 2.82, 25.46], [-0.08, 2.78, 25.52], [-2.05, 4.0, 27.11], [-14.03, 4.23, 7.34], [-12.01, 5.64, 8.37], [-14.0, 3.03, 8.59], [-12.05, 2.67, 8.51], [-14.04, 4.16, 10.0], [-14.05, 1.24, 9.85], [-12.0, 2.82, 11.37], [-13.95, 0.08, 11.31], [-12.07, 5.61, 11.31], [-14.04, 1.34, 12.73], [-14.04, 4.17, 12.77], [-11.99, 5.66, 14.16], [-13.96, 2.89, 14.16], [-12.07, 2.77, 14.16], [-14.04, 4.17, 15.56], [-14.04, 1.34, 15.59], [-12.0, 2.83, 16.99], [-13.97, 0.05, 16.99], [-12.06, 5.6, 16.99], [-14.04, 1.34, 18.38], [-14.04, 4.17, 18.42], [-11.99, 5.66, 19.82], [-13.96, 2.89, 19.82], [-12.07, 2.77, 19.82], [-14.04, 4.18, 21.23], [-14.05, 1.34, 21.29], [-12.02, 2.78, 22.6], [-14.0, 0.0, 22.62], [-12.05, 5.59, 22.65], [-14.07, 1.25, 24.14], [-14.03, 4.1, 24.05], [-12.0, 5.55, 25.41], [-13.9, 2.82, 25.41], [-12.04, 2.58, 25.43], [-13.8, 4.12, 26.77], [-8.46, 5.19, 40.64], [-10.07, 0.49, 40.38], [-10.07, 0.49, 38.42], [-8.46, 5.21, 37.49], [-8.47, 1.44, 36.1], [-10.07, 0.48, 34.78], [-8.45, 5.2, 33.43], [-8.46, 1.42, 32.05], [-10.07, 0.48, 30.8], [-8.41, 5.2, 29.19], [-8.45, 1.44, 28.58], [-11.66, 5.19, 40.64], [-13.27, 0.49, 40.38], [-13.27, 0.49, 38.42], [-11.66, 5.21, 37.49], [-11.67, 1.44, 36.1], [-13.27, 0.48, 34.78], [-11.66, 5.21, 33.43], [-11.67, 1.42, 32.05], [-13.3, 0.48, 30.79], [-11.7, 5.21, 29.19], [-11.68, 1.45, 28.58], [-10.07, 2.36, 40.64], [-11.67, 3.32, 40.38], [-11.66, 3.32, 38.42], [-10.06, 2.38, 37.49], [-10.06, 4.27, 36.1], [-11.66, 3.32, 34.78], [-10.06, 2.37, 33.44], [-10.06, 4.27, 32.05], [-11.68, 3.31, 30.77], [-10.06, 2.38, 29.29], [-10.06, 4.26, 28.45], [-14.86, 5.19, 40.64], [-0.47, 0.49, 40.38], [-0.47, 0.49, 38.42], [-14.86, 5.21, 37.49], [-14.87, 1.44, 36.1], [-0.47, 0.48, 34.78], [-14.86, 5.2, 33.43], [-14.86, 1.43, 32.06], [-0.48, 0.47, 30.78], [-14.97, 5.2, 29.24], [-14.84, 1.44, 28.43], [-13.27, 2.36, 40.64], [-14.87, 3.32, 40.38], [-14.86, 3.32, 38.42], [-13.27, 2.38, 37.49], [-13.26, 4.27, 36.1], [-14.86, 3.32, 34.78], [-13.27, 2.37, 33.44], [-13.27, 4.26, 32.05], [-14.89, 3.29, 30.77], [-13.27, 2.38, 29.34], [-13.38, 4.24, 28.47], [-2.06, 5.19, 40.64], [-3.67, 0.49, 40.38], [-3.67, 0.49, 38.42], [-2.05, 5.21, 37.49], [-2.06, 1.44, 36.1], [-3.67, 0.48, 34.78], [-2.05, 5.2, 33.44], [-2.06, 1.42, 32.09], [-3.65, 0.47, 30.78], [-2.05, 5.23, 29.48], [-2.06, 1.4, 28.41], [-0.46, 2.36, 40.64], [-2.06, 3.32, 40.38], [-2.06, 3.32, 38.42], [-0.46, 2.38, 37.49], [-0.46, 4.27, 36.1], [-2.06, 3.32, 34.78], [-0.46, 2.37, 33.45], [-0.45, 4.25, 32.09], [-2.06, 3.29, 30.83], [-0.47, 2.36, 29.3], [-0.67, 4.2, 28.51], [-5.26, 5.19, 40.64], [-6.87, 0.49, 40.38], [-6.87, 0.49, 38.42], [-5.25, 5.21, 37.49], [-5.27, 1.44, 36.1], [-6.87, 0.48, 34.78], [-5.25, 5.2, 33.43], [-5.27, 1.43, 32.06], [-6.83, 0.48, 30.78], [-5.15, 5.19, 29.25], [-5.29, 1.43, 28.43], [-3.66, 2.36, 40.64], [-5.26, 3.32, 40.38], [-5.26, 3.32, 38.42], [-3.66, 2.38, 37.49], [-3.66, 4.27, 36.1], [-5.26, 3.32, 34.78], [-3.66, 2.37, 33.45], [-3.66, 4.25, 32.09], [-5.24, 3.29, 30.77], [-3.66, 2.35, 29.29], [-3.44, 4.19, 28.51], [-6.87, 2.36, 40.64], [-8.47, 3.32, 40.38], [-8.46, 3.32, 38.42], [-6.86, 2.38, 37.49], [-6.86, 4.27, 36.1], [-8.46, 3.32, 34.78], [-6.86, 2.37, 33.44], [-6.85, 4.26, 32.05], [-8.44, 3.31, 30.77], [-6.86, 2.37, 29.34], [-6.73, 4.23, 28.47]], "largest_force_eV_per_A": 0.057}, "notes_on_the_results": {"warnings": ["BaTiO₃'s bare levels, and so the dipole, are those of its partly filled plane, and may be far from a real surface's. So may the line-up, where the crystals hardly bond.", "The Fermi level has reached r²SCAN's own conduction band, whose carriers hold it back, so the barriers are less sure. The edges are read just behind the relaxed atoms.", "Hf₃Al₃C₅ has few states at its Fermi level, which its faces, strain or doping can therefore move, and it's calculated without spin–orbit coupling."]}, "run_times": ["structure search with the learned potential PET-MAD and D3 (250 atoms): 396 s on 16 vCPUs (Intel Xeon).", "r²SCAN+rVV10 potentials and edges of a bulk crystal in our DFT code (5 atoms): 8 s on 16 vCPUs (Intel Xeon).", "HSE06 band edges of a bulk crystal in our DFT code (5 atoms): 6 s on 16 vCPUs (AMD EPYC).", "r²SCAN+rVV10 relaxation of a slab in our DFT code, 5 runs (110 to 250 atoms): 128 to 3,938 s each on 16 vCPUs (AMD EPYC, Intel Xeon).", "r²SCAN+rVV10 single point of a slab in our DFT code, 2 runs (250 atoms): 450 to 701 s each on 60 vCPUs (Intel Xeon).", "r²SCAN+rVV10 single point of a slab in our DFT code, 3 runs (110 to 140 atoms): 119 to 201 s each on 16 vCPUs (AMD EPYC, Intel Xeon)."]}